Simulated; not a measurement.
{"title": "Diffusion of Au through TaC, as an interstitial", "series": ["Au in conducting carbides, between the sites", "Guests in TaC, between the sites"], "method": "Plane-wave PAW DFT in our DFT code, in a neutral periodic cell of the ideal crystal, of fixed size, at 0 K, with no zero-point energy or spin–orbit coupling. The learned potential PET-OMat-S 1.0 proposed starting structures, and gives none of the values. r²SCAN relaxed them with quicker settings: a 2×2×2 k-mesh, a smearing of 0.2 eV, coarser grids, larger cores for a host's late metals, and plane waves that fade out around 390 eV. r²SCAN's energies are single points at those structures, on a 5×5×5 mesh (interpolated from a coarser one) with that cutoff at 450 eV and a search for lower electronic and magnetic states, and are extrapolated from a smearing of 0.1 eV to none. PBEsol, RPBE and optB86b-vdW gave single points on the coarse mesh, with spin only where r²SCAN has moments and with those structures stretched to each one's own lattice, and take r²SCAN's correction for the mesh. Tantalum has 13 valence electrons.", "search": "The potential found 6 forms and tried 43 paths between them. r²SCAN then made 9 relaxations, screened the saddles that could matter by single points, and made 4 climbing-image elastic bands, from bent starts. No saddle's vibrations were calculated. The search lets the guest push out a host atom that stays near, but adds no other defect to the ideal crystal. This is diffusion through the perfect lattice, while in a real film grain boundaries are often much faster.", "definitions": "The migration barrier is the highest saddle of the lowest path found on which the guest can travel without end, over the defect's lowest form. The highest saddle over the guest's own element is the solution energy plus the barrier. The guest comes from face-centred cubic Au. The host's formation energy takes its carbon from diamond. A relaxation volume is by how much the defect would swell a free crystal, and directions are on the conventional cell's three axes.", "known_errors": "Interstitials' barriers in compounds haven't been checked against measurements. In tests, a final mesh 1.6 times as dense moved 9 barriers by 0.01 eV on average (0.4% of their size, and 0.03 eV at most), and 21 vacancies' formation energies by 0.03 eV on average (1.4% of their size, and 0.13 eV at most). Cells of twice the size moved 14 barriers by 0.09 eV on average (3.0% of their size, and 0.39 eV at most), and 12 vacancies' formation energies by 0.07 eV on average (2.3% of their size, and 0.29 eV at most). VASP in our DFT code's place moved 7 barriers by 0.01 eV on average (0.3% of their size, and 0.02 eV at most), and 4 vacancies' formation energies by 0.01 eV on average (0.3% of their size, and 0.02 eV at most). The search can miss a lower path or form. Of 53 routes that a test searched again, twice as hard and with other potentials, 4 ended with a saddle or a resting form over 0.1 eV lower, and 2 with one that much higher, by up to 23% of the barrier. ", "host": {"name": "TaC", "structure": "rock salt", "space_group": "Fm-3m (225)", "r²SCAN lattice constants, Å": [4.462, 4.462, 4.462], "r²SCAN bulk modulus, GPa": 336, "supercell": "128 sites, at least 12.62 Å from their images", "formation energy, eV per atom": {"r²SCAN": -0.74, "PBEsol": -0.68, "RPBE": -0.65, "optB86b-vdW": -0.7}, "r²SCAN mean Bader charges, e": {"Ta": 2.01, "C": -2.01}, "r²SCAN chemical potentials, in eV from the pure elements'": {"Ta-rich (where C vacancies cost nothing)": {"Ta": -0.85, "C": -0.63}, "C-rich": {"Ta": -1.48, "C": 0.0}}}, "values": {"migration barrier, eV": {"r²SCAN": 3.38, "PBEsol": 3.63, "RPBE": 3.4, "optB86b-vdW": 3.52}, "solution energy, eV": {"r²SCAN": 10.33, "PBEsol": 10.14, "RPBE": 9.97, "optB86b-vdW": 10.09}, "highest saddle over the guest's own element, eV": {"r²SCAN": 13.7, "PBEsol": 13.77, "RPBE": 13.37, "optB86b-vdW": 13.6}, "directions": "That barrier is for travel in all three dimensions.", "with the guest never resting on a host atom's site": {"lowest such form over the lowest of all, eV": {"r²SCAN": 1.49, "PBEsol": 1.73, "RPBE": 1.6, "optB86b-vdW": 1.71}, "migration barrier from that form, eV": {"r²SCAN": 1.89, "PBEsol": 1.89, "RPBE": 1.79, "optB86b-vdW": 1.8}}, "agreement": "r²SCAN, PBEsol, RPBE and optB86b-vdW put the migration barrier from 3.38 to 3.63 eV, a spread of 7% of r²SCAN's value."}, "rates": {"about": "Each is log₁₀ of a rate in s⁻¹, as ν exp(−E/kT) with that functional's energy. ν is 2.9 THz, the frequency in a sine-shaped well of the limiting hop's r²SCAN height, length and mass. That leaves out the entropy and the number of equivalent hops, which can add two or more decades, and an error of 0.1 eV is 0.75 decades at 400 °C.", "one interstitial's passages over the highest saddle": {"100 °C": {"r²SCAN": -33.1, "PBEsol": -36.5, "RPBE": -33.4, "optB86b-vdW": -35.0}, "400 °C": {"r²SCAN": -12.8, "PBEsol": -14.7, "RPBE": -13.0, "optB86b-vdW": -13.9}, "800 °C": {"r²SCAN": -3.4, "PBEsol": -4.6, "RPBE": -3.5, "optB86b-vdW": -4.0}}}, "the lowest form, in r²SCAN": {"form": "The guest is on a site of C, 0.04 Å from its centre. An atom of C (2.1 Å from the guest) lies off the sites, 1.39 Å from an atom of C.", "guest's nearest atoms' distances, Å": {"C": [2.1], "Ta": [2.51, 2.51, 2.52, 2.52, 2.56, 2.56]}, "guest's Bader charge, e": -0.96, "guest's Bader volume, Å³": 17.3, "guest's moment, μB": 0.0, "relaxation volume, Å³": 26.1, "atoms around the guest (x y z from it, Å)": "C -0.54 -1.43 1.43; Ta 0.05 0.07 -2.51; Ta 0.05 2.51 -0.06; Ta -2.52 0.02 -0.01; Ta 2.52 0.03 -0.02; Ta 0.11 -2.55 -0.19; Ta 0.10 0.20 2.55; C -2.21 0.02 -2.25; C -2.21 2.26 -0.01; C 2.26 0.02 2.23; C 2.27 -2.23 -0.02; C 0.04 -2.23 -2.29; C 0.03 2.27 -2.26; C 2.28 2.26 -0.02; C 2.28 0.03 -2.26; C 0.04 2.30 2.24; C -2.29 -2.26 -0.08; C -2.29 0.09 2.26; C 0.13 -2.30 2.29"}, "the highest saddle, in r²SCAN": {"on a hop in which": "the guest moves 2.23 Å", "guest's nearest atoms' distances, Å": {"C": [1.97, 1.97], "Ta": [2.32, 2.32]}, "guest's Bader charge, e": -0.31, "guest's Bader volume, Å³": 14.4, "guest's moment, μB": 0.0, "relaxation volume, Å³": 29.4, "atoms around the guest (x y z from it, Å)": "C 1.39 1.39 0.01; C -1.39 -1.39 -0.01; Ta -1.64 1.64 0.00; Ta 1.64 -1.64 0.00; C -1.18 1.18 2.20; C -1.18 1.18 -2.20; C 1.18 -1.18 2.20; C 1.18 -1.18 -2.20; Ta 1.16 1.16 2.24; Ta -1.16 -1.16 -2.24; Ta -1.15 -1.15 2.25; Ta 1.15 1.15 -2.25"}, "path": {"about": "Energies here are r²SCAN's with the quicker settings, over form A, which is the lowest with the final ones. These hops can be repeated without end, and each round advances the guest by 2.23 Å along [1 0 0] on average.", "forms": {"A": {"energy, eV": 0.0, "form": "The guest is on a site of C, 0.04 Å from its centre. An atom of C (2.1 Å from the guest) lies off the sites, 1.39 Å from an atom of C."}, "B": {"energy, eV": 1.53, "form": "The guest lies off the sites, 1.93 Å from the nearest."}}, "hops": [{"from": "B", "to": "B", "in which": "the guest moves 2.23 Å", "top, eV": 3.29}]}, "run_times": ["r²SCAN relaxation of the perfect supercell, in our DFT code (128 atoms): 65 s on 16 vCPUs (AMD EPYC).", "r²SCAN single points at the full cutoff, on the fine mesh with a search for lower electronic states, and on the coarse mesh, in our DFT code, 3 runs (128 to 129 atoms): 529 to 748 s each on 16 vCPUs (AMD EPYC).", "single points in PBEsol, RPBE, optB86b-vdW, in our DFT code, 2 runs (128 to 129 atoms): 109 to 384 s each on 8 vCPUs (AMD EPYC).", "relaxations of a reference crystal or molecule in each functional, in our DFT code, 8 runs (1 to 8 atoms): 5 to 23 s each on 8 vCPUs (AMD EPYC).", "a search for forms and paths with the learned potential PET-OMat-S 1.0, which only proposes structures (129 atoms): 459 s on 8 vCPUs (Intel Xeon).", "a stretch of the search for the lowest path, which is many r²SCAN relaxations and elastic bands, in our DFT code (129 atoms): 1,715 s on 16 vCPUs (AMD EPYC).", "r²SCAN single points at the full cutoff, on the fine mesh with a search for lower electronic states, and on the coarse mesh, in our DFT code (129 atoms): 300 s on 32 vCPUs (AMD EPYC)."]}